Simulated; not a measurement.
{"formula": "Mg3Pd2In9", "space_group": "Immm", "property": "Bader charges", "method": {"name": "r²SCAN, with Bader's analysis of the density", "program": "our DFT code", "known_error": "In our tests on over 100 crystals, our DFT code's and VASP's mean charges of an element differed by 0.01 e in the median, and by about 0.3 e at most, in perchlorates, where our DFT code's match a calculation with all the electrons."}, "notes": ["Sites are numbered by element in the order of the structure's list, and are given only where an element's atoms differ by 0.05 e or more.", "A Bader charge is not an oxidation state: in a salt it's usually smaller, and in an alloy it also counts how the atoms share the space.", "Our own script averages the atoms' charges, and gives any maximum of the density on a bond between two like atoms of a non-metal or metalloid to those atoms.", "Electrons between the atoms, as in an electride, count as an atom's unless the density has a maximum there."], "values": {"mean_charges_e": {"Mg": 1.46, "Pd": -1.0, "In": -0.26}, "charges_of_unlike_sites_e": {"Mg1": 1.4, "Mg2": 1.49, "In1": -0.07, "In2": -0.12, "In3": -0.46}, "mean_basin_volumes_Å3": {"Mg": 9.1, "Pd": 23.3, "In": 27.2}}, "structure": {"cell": {"a": 4.463, "b": 11.15, "c": 12.809}, "sites": [["Mg", "2a", 0, 0, 0], ["Mg", "4i", 0, 0, 0.3227], ["Pd", "4h", 0, 0.1605, 0.5], ["In", "2d", 0.5, 0, 0.5], ["In", "8l", 0, 0.2936, 0.1418], ["In", "8l", 0, 0.3717, 0.3647]], "relaxed_in": "r²SCAN", "starting_structure": "a guess, made by putting other elements into a known structure and scaling its cell"}, "ground_state": {"method": "r²SCAN", "program": "our DFT code", "energy_above_hull_meV_per_atom": 101, "magnetic_order": "none"}, "run_times": {"this_property": ["Our DFT code, r²SCAN single point with Bader charges (14 atoms, 288 k-points): 16 s on 16 vCPUs (AMD EPYC)."]}}